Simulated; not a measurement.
{"property": "energy of slip along a plane", "host": "Cu", "host_structure": "fcc", "slip": "slip by 1/6[1 1 -2] on (1 1 1)", "condition": "+3% of normal strain", "series": ["The slip by 1/6[1 1 -2] on (1 1 1) in fcc Cu, by normal strain"], "definition": "It's the generalised stacking-fault energy: the excess over the perfect crystal, for each unit of area, as the crystal above a plane slips on that below. Its highest value is the unstable fault energy, and isn't a dislocation's Peierls barrier. On the straight path the atoms and the cell relax only along the normal. No atom relaxes along the vector, and the plane keeps its smallest cell, so a lower route may exist. The strain lies along the normal, with the plane's lattice held. Every functional's energy is at r²SCAN's constant normal stress, and counts the work done against that, which is most of the strain's effect, so their agreement on it says little.", "method": "r²SCAN in our DFT code, with plane waves and PAW, in a leaning periodic cell of 10 atoms with no vacuum, and one slip plane in its 21 Å. The learned potential PET-MAD mapped 77 shifts, up to 0.5 Å to either side of the straight path, in the unstrained neutral crystal. It found no route over 4% lower, and r²SCAN's top fell by under 2% when it was shaken and freed sideways. The plane waves faded out smoothly about a cutoff of 450 eV, with Gaussian smearing of 0.2 eV, and energies are taken to zero width. It was relaxed on 18×18×2 (generalised) k-points, and its energy is on 34×34×4 (generalised). Our DFT code's search for lower electronic states ran on each final structure, and included magnetic ones. PBEsol, RPBE and LDA repeated the highest points and the end as single points on r²SCAN's structures, at 360, 360 and 360 eV. The structures were scaled by 0.997 for PBEsol, 1.027 for RPBE and 0.984 for LDA, which brings the pure host to that functional's own volume. As one of a random few per cent, r²SCAN's single points were repeated in VASP 6.6.1, at 520 eV and from our DFT code's moments, on the coarser mesh and with our DFT code's change to the finer one added. There is no spin–orbit coupling, and no vibration or temperature. Neighbours are listed out to 3.08 Å, or to 1.22 times the nearest one's distance if that is more.", "known_errors": "The energy of slip hasn't been checked against measurements. Cells half as long again moved six curves' tops by 0.3% on average. A search on a wider grid, with about four times the points, found no lower unbroken path for any of 20 curves drawn at random. The effect of strain or of carriers hasn't been checked against measurements.", "geometry_r2SCAN": {"vector_in_the_printed_cells_ang": [1.264, 0.73, 0.0], "its_length_ang": 1.46, "gap_between_the_atomic_planes_ang": 2.126}, "straight_path": {"highest_energy_mJ_per_m2": {"r2SCAN": 146, "PBEsol": 149, "RPBE": 108, "LDA": 161, "r2SCAN in VASP": 147}, "agreement": "The methods agree on the sign. They span 53, or 37% of their mean size.", "its_share_of_the_vector": 0.53, "steepest_slope_r2SCAN_GPa": 2.95, "curve_r2SCAN": {"share_of_the_vector": [0.1, 0.2, 0.3, 0.4, 0.5, 0.53, 0.6, 0.7, 0.8, 0.9, 1.0], "energy_mJ_per_m2": [17.4, 55.8, 97.6, 130, 145, 146, 141, 119, 86.7, 55.0, 39.5], "restoring_stress_GPa": [2.12, 2.91, 2.63, 1.67, 0.38, -0.02, -0.92, -1.95, -2.36, -1.77, 0.0], "expansion_along_the_normal_ang": [0.01, 0.03, 0.05, 0.06, 0.07, 0.07, 0.06, 0.05, 0.04, 0.03, 0.01], "shortest_distance_across_the_plane_ang": ["Cu–Cu 2.55", "Cu–Cu 2.53", "Cu–Cu 2.52", "Cu–Cu 2.52", "Cu–Cu 2.52", "Cu–Cu 2.52", "Cu–Cu 2.53", "Cu–Cu 2.53", "Cu–Cu 2.54", "Cu–Cu 2.56", "Cu–Cu 2.58"]}, "at_the_highest_point_r2SCAN": {"on_the_coarser_mesh_mJ_per_m2": 137, "nearest_inequivalent_atoms": [{"element": "Cu", "height_ang": -5.35, "neighbours_ang": "6 Cu at 2.528, 6 Cu at 2.579", "bader_charge_e": 0.0}, {"element": "Cu", "height_ang": -3.22, "neighbours_ang": "6 Cu at 2.528, 6 Cu at 2.580", "bader_charge_e": 0.0}, {"element": "Cu", "height_ang": -1.09, "neighbours_ang": "8 Cu at 2.527, 3 Cu at 2.581, 1 Cu at 3.062", "bader_charge_e": 0.0}], "cell_ang": [[2.528, 0.0, 0.0], [1.264, 2.19, 0.0], [-0.594, 1.117, 21.33]], "atoms_ang": ["Cu 1.264 0.730 1.031", "Cu 2.528 1.460 3.158", "Cu 1.264 2.190 5.285", "Cu 1.264 0.730 7.411", "Cu 2.528 1.460 9.540", "Cu 1.934 2.576 11.724", "Cu 1.934 1.117 13.852", "Cu 0.670 1.847 15.978", "Cu 1.934 2.576 18.105", "Cu 1.934 1.117 20.233"]}}, "energy_at_the_straight_path's_end_mJ_per_m2": {"r2SCAN": 39.5, "PBEsol": 36.6, "RPBE": 28.5, "LDA": 39.4, "r2SCAN in VASP": 38.9}, "perfect_crystal_r2SCAN": {"space_group": "Fm-3m (225)", "unstrained_cell_to_which_the_indices_refer": {"a_ang": 3.576, "b_ang": 3.576, "c_ang": 3.576, "alpha": 90.0, "beta": 90.0, "gamma": 90.0}, "bulk_modulus_at_fixed_shape_and_sites_GPa": 162, "stress_xx_yy_zz_GPa_tension_positive": [2.6, 2.6, 7.6], "atoms": [{"element": "Cu", "neighbours_ang": "6 Cu at 2.528, 6 Cu at 2.579", "bader_charge_e": 0.0}]}, "run_times": ["r²SCAN relaxation of the perfect crystal, in our DFT code (1 atoms): 12 s on 8 vCPUs (AMD EPYC).", "a search of paths of slip on the learned potential PET-MAD (6 atoms): 24 s on 16 vCPUs (AMD EPYC).", "r²SCAN single points of the perfect crystal, in our DFT code (10 atoms): 178 s on 8 vCPUs (AMD EPYC).", "r²SCAN relaxations and single points along a slip, in our DFT code, 3 runs (10 atoms): 134 to 1,202 s each on 16 vCPUs (AMD EPYC).", "PBEsol search for the perfect crystal's volume, in our DFT code (1 atoms): 4 s on 8 vCPUs (AMD EPYC).", "PBEsol single points on r²SCAN's structures, in our DFT code (10 atoms): 97 s on 16 vCPUs (AMD EPYC).", "RPBE search for the perfect crystal's volume, in our DFT code (1 atoms): 6 s on 8 vCPUs (AMD EPYC).", "RPBE single points on r²SCAN's structures, in our DFT code (10 atoms): 100 s on 16 vCPUs (AMD EPYC).", "LDA search for the perfect crystal's volume, in our DFT code (1 atoms): 4 s on 8 vCPUs (AMD EPYC).", "LDA single points on r²SCAN's structures, in our DFT code (10 atoms): 86 s on 16 vCPUs (AMD EPYC)."]}